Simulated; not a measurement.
{"formula": "Ca5MnN5", "space_group": "Pbcm", "property": "band gap", "method": {"name": "HSE06, without phonons or spin–orbit coupling", "program": "dft", "known_error": "In our tests on 44 magnetic insulators of 3d metals, HSE06 missed the measured gap, mostly an edge of absorption, by 0.7 eV on average, and was usually too wide."}, "notes": ["Coordinates of k are in the reciprocal axes of the conventional cell.", "The remaining notes are on the crystal's structure and ground state.", "r²SCAN can choose the wrong magnetic order, or give one to a crystal that really has none."], "values": {"band_gap_eV": 2.21, "gap_type": "indirect", "valence_top_at": "zone-boundary point k = (0.5, 0.5, 0)", "conduction_bottom_at": "Γ", "least_direct_gap_eV": 2.26, "least_direct_gap_at": "zone-boundary point k = (0.5, 0.5, 0)"}, "structure": {"cell": {"a": 5.971, "b": 16.453, "c": 6.74}, "sites": [["Ca", "4c", 0.0479, 0.25, 0], ["Ca", "4d", 0.1909, 0.0812, 0.25], ["Ca", "4d", 0.4862, 0.7366, 0.25], ["Ca", "8e", 0.2887, 0.5736, 0.0098], ["Mn", "4d", 0.2936, 0.4065, 0.25], ["N", "4d", 0.0212, 0.4477, 0.25], ["N", "4d", 0.1319, 0.6742, 0.25], ["N", "4d", 0.4879, 0.4892, 0.25], ["N", "8e", 0.3644, 0.1544, 0.5333]], "relaxed_in": "r²SCAN", "starting_structure": "a guess, made by putting other elements into another crystal's structure, and relaxing or resizing it with learned potentials"}, "ground_state": {"method": "r²SCAN", "program": "dft", "energy_above_hull_meV_per_atom": 0, "band_gap_eV": 1.13, "magnetic_order": "antiferromagnetic"}, "run_times": {"this_property": ["HSE06 single point with band energies (44 atoms, 12 k-points, bands at 9 k-points, spin-polarised): 2.1 min on 32 vCPUs (AMD EPYC)."]}}